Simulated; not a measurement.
{"formula": "CdAu2Br4", "space_group": "I-42m", "property": "band gap", "method": {"name": "HSE06, without phonons or spin–orbit coupling, but for the values that name the coupling", "program": "dft", "known_error": "In our tests on 31 oxides and halides of Zn, Cd, Ga, In, Ge, Sn or Sb, HSE06's gap was nearly always narrower than the measured one, by 0.55 eV on average."}, "notes": ["The change that spin–orbit coupling makes to the gap is from HSE06 made self-consistent with it."], "structure": {"cell": {"a": 6.032, "c": 11.344}, "sites": [["Au", "4d", 0, 0.5, 0.25], ["Cd", "2a", 0, 0, 0], ["Br", "8i", 0.2703, 0.2703, 0.1111]], "relaxed_in": "r²SCAN+rVV10", "starting_structure": "a guess, made by putting other elements into a structure that a learned potential had relaxed, and scaling its cell"}, "values": {"band_gap_eV": 1.67, "gap_type": "direct", "valence_top_at": "Γ", "conduction_bottom_at": "Γ", "least_direct_gap_eV": 1.67, "band_gap_with_spin_orbit_eV": 1.55, "least_direct_gap_with_spin_orbit_eV": 1.55}, "ground_state": {"method": "r²SCAN+rVV10", "program": "dft", "energy_above_hull_meV_per_atom": 232, "band_gap_eV": 0.8, "band_gap_with_spin_orbit_eV": 0.65, "magnetic_order": "none"}, "run_times": {"this_property": ["HSE06 single point with band energies, 2 runs (7 atoms): 11 s (16 k-points, bands at 1 k-point) and 38 s (75 k-points, bands at 4 k-points) on 16 vCPUs (Intel Xeon).", "HSE06+SOC single point with band energies (7 atoms, 16 k-points, bands at 1 k-point): 23 s on 16 vCPUs (AMD EPYC).", "Together these used 19 vCPU-minutes."]}}